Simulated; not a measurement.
{"reaction": "Ga(CH3)3 + CH3SH → Ga(CH3S)(CH3)2 + CH4", "what": "Protolysis in the gas: the CH3S of CH3SH takes the place of CH3 on Ga, and that leaves with its H.", "about": "One reaction of two uncharged molecules in the gas. The first is a precursor for atomic layer or chemical vapour deposition, a fragment of one or the product of its earlier exchanges, and the other a co-reactant, etchant, by-product or radical that it may meet. Such reactions run where doses overlap, and are only analogues of those on a surface. The reaction was listed by rule, so the same pair may react faster in another way, and its molecules may never have been made. Each is taken as a monomer, though some, such as BH3 and many of Al's, dimerise. Formulas show which atoms are joined, and no multiple bonds.", "method": {"program": "PySCF 2.15.1, in Gaussian basis sets with density fitting. Elements beyond Kr have scalar-relativistic core potentials, and lighter ones no relativity.", "search": "The learned potential OrbMol-v2 searched each molecule's shapes, conformers and spins. It sought the path from random guesses with the bonds half made, and by drawing the free molecules together, and followed each saddle down on both sides. Isomers of one complex are taken to interconvert freely.", "structures": "The lowest few forms of each molecule and the lowest path's saddles were relaxed in ωB97X-D3(BJ), in def2-TZVP with def2-SVP on C and H. So were that path's intermediates, and the reactants' complex and the deepest one where the potential binds them by over 34 kJ/mol, in one whole spin. That functional also gave the harmonic vibrations (by finite differences), the dipoles, the Mayer bond orders and the Hirshfeld charges, whose free atoms are spherical, spin-restricted Hartree–Fock ones.", "energies": "Single points on those structures in def2-TZVPD, with no counterpoise correction. ωB97M-V is the main method, and each molecule has the spin that is lowest in it. Open shells are unrestricted, and so is a singlet saddle, pair's complex or molecule with a partly filled d shell, where ωB97X-D3(BJ) finds that lower. Those states were tested for stability only in that functional, from which the others start. The d⁰ molecules of Cr, Ru and Os were tested too, unless a doubt says otherwise, but are taken as open shells only where all four functionals prefer that by 8 kJ/mol or more, since exact exchange favours it. Other singlet molecules are restricted and untested. r²SCAN has no exact exchange, and usually puts barriers too low. Spin–orbit coupling is left out, but for the levels of free O, OH and halogen atoms, which are from separate first-order PBE0 runs in our DFT code.", "CCSD(T)": "On restricted Hartree–Fock orbitals with a frozen core, in def2-TZVPP, plus MP2's change on going to def2-QZVPP. It isn't extrapolated to a complete basis. Transition metals' outer s and p shells, and the d shells of Ga to Br and In to I, are correlated in these valence bases with no counterpoise correction, which overbinds their saddles and complexes (by up to 26 kJ/mol, or 39%, in a few tests in MP2).", "thermal_terms": "Ideal gases at 1 bar, of rigid rotors with unscaled harmonic vibrations, each in one conformer. The entropy of modes under about 100 cm⁻¹ is damped by Grimme's formula. All the methods share these terms.", "rates": "Transition-state theory from the free reactants over each saddle, with Eckart's tunnelling. That is in series with their meeting, as hard spheres 5 Å across, and with the products' parting, by detailed balance with such a meeting (or for a single product, with its falling apart at kT/h). They're forward rates, in the limit of high pressure, with any complex in a steady state. An error of 10 kJ/mol changes one eightfold at 300 °C. The shared entropies' error can be tenfold too, and isn't in the spread."}, "known_errors": ["Against measurements on small molecules, ωB97M-V missed three of our five marks. Its reaction enthalpies are off by 7 kJ/mol on average (8%) in 27 cases with no transition metal, which passed, and by 20 (24%) in 14 with one, which missed. Its 16 rates of abstraction are off threefold on average, which passed. Its 12 other rates are off twentyfold, and their changes between like cases by 106%, which missed. The worst are its only two of transition metals: Ti(NMe2)4 with NH3 is ten million times too slow, for no known reason, and Fe(CO)4 with H2, which changes spin, 20,000 times too fast. Its 20 activation energies are off by 7 kJ/mol (42%), which missed. In that order CCSD(T), which lacks that Ti case, is off by 6%, 16%, elevenfold, eightfold and 21%. Four more cases have no calculated rate. Nearly all the rates are of silanes and germanes, and none is of Mo, W, Ru, Rh or Ir, nor of an exchange between centres, a silylation, an addition to an oxo or a transfer of O.", "In 47 random cases with a rate, most of them small, a separate search from other random starts gave one over ten times higher in 1 (2%), by 300,000 times, and over ten times lower in 2.", "DFT refines only the potential's lowest saddle for a stage, unless that fails. "], "molecules": {"Ga(CH3)3": {"spin": "singlet", "reacting_bonds": ["Ga–C 1.97 Å, order 1.03"], "charges_e": ["Ga +0.52"], "dipole_D": 0.0, "symmetry_number": 6}, "CH3SH": {"spin": "singlet", "reacting_bonds": ["H–S 1.34 Å, order 0.98"], "dipole_D": 1.59, "symmetry_number": 1}, "Ga(CH3S)(CH3)2": {"spin": "singlet", "reacting_bonds": ["Ga–S 2.20 Å, order 1.16"], "charges_e": ["Ga +0.46"], "dipole_D": 1.97, "symmetry_number": 1}, "CH4": {"spin": "singlet", "reacting_bonds": ["H–C 1.10 Å, order 1.00"], "dipole_D": 0.0, "symmetry_number": 12}}, "reaction_enthalpy_at_298_K_kJ_mol": {"ωB97M-V": -107.4, "PW6B95-D3(BJ)": -113.8, "PBE0-D3(BJ)": -112.0, "r²SCAN-D4": -115.9, "CCSD(T)": -110.0, "range": "8.5 kJ/mol, 8% of their mean size", "signs": "agree"}, "of_which_zero_point_kJ_mol": 7.3, "reaction_entropy_at_298_K_J_mol_K": -22.7, "ωB97M-V_reaction_free_energy_at_1_bar_kJ_mol": {"100 °C": -98.8, "200 °C": -96.2, "300 °C": -93.6, "400 °C": -90.8}, "paths": [{"whole_spin": "singlet", "tries": 128, "path": "The lowest found. A lower one may exist.", "stages": [{"saddle_between": "the reactants' complex and the products' complex, by descents on the potential, whose saddle is like this one", "imaginary_mode_cm-1": "1264i", "enthalpy_over_the_free_reactants_at_298_K_kJ_mol": {"ωB97M-V": 45.7, "PW6B95-D3(BJ)": 38.5, "PBE0-D3(BJ)": 24.4, "r²SCAN-D4": 16.4, "CCSD(T)": 41.2, "range": "29.3 kJ/mol, 88% of their mean size", "signs": "agree"}, "of_which_zero_point_kJ_mol": 0.9, "entropy_at_298_K_J_mol_K": -165.2, "parting": ["Ga–C 2.17 Å, order 0.62", "H–S 1.59 Å, order 0.53"], "forming": ["Ga–S 2.44 Å, order 0.54", "H–C 1.52 Å, order 0.31"], "other_bonds_between_the_two": ["Ga–H 1.87 Å, order 0.13"], "charge_on_the_first_reactants_atoms_e": -0.01, "structure_Å": "Ga 0.00 0.00 0.00; C 0.73 -1.66 -0.75; H 1.68 -1.50 -1.28; H 0.02 -2.11 -1.46; H 0.91 -2.40 0.05; C -1.56 0.28 1.15; H -2.47 -0.16 0.70; H -1.42 -0.18 2.14; H -1.75 1.36 1.30; C 1.61 1.22 0.79; H 2.57 1.34 0.27; H 1.37 2.15 1.34; H 1.77 0.44 1.55; C 1.16 1.10 -2.84; H 0.80 0.22 -3.40; H 1.44 1.89 -3.55; H 2.06 0.80 -2.27; S -0.12 1.71 -1.73; H 0.79 1.64 -0.43"}], "lowest_complexes_found": [{"what": "the reactants' complex", "enthalpy_over_the_free_reactants_at_298_K_kJ_mol": {"ωB97M-V": -42.4, "PW6B95-D3(BJ)": -40.5, "PBE0-D3(BJ)": -45.9, "r²SCAN-D4": -47.7, "range": "7.2 kJ/mol, 16% of their mean size", "signs": "agree"}, "entropy_at_298_K_J_mol_K": -148.8, "parting": ["Ga–C 1.99 Å, order 1.02", "H–S 1.34 Å, order 0.96"], "forming": ["Ga–S 2.59 Å, order 0.34", "H–C 3.23 Å, order 0.00"], "charge_on_the_first_reactants_atoms_e": -0.25}]}], "rates": {"°C": [100, 200, 300, 400], "log10_rate_constant_cm3_per_molecule_and_s": {"ωB97M-V": [-20.9, -19.5, -18.6, -17.8], "PW6B95-D3(BJ)": [-19.9, -18.8, -17.9, -17.3], "PBE0-D3(BJ)": [-18.0, -17.2, -16.6, -16.2], "r²SCAN-D4": [-16.9, -16.4, -15.9, -15.6], "CCSD(T)": [-20.3, -19.1, -18.2, -17.5], "range": [4.0, 3.1, 2.7, 2.2]}, "ωB97M-V_log10_chance_per_collision": [-11.5, -10.2, -9.3, -8.6], "ωB97M-V_limited_at_300_°C_by": "a saddle", "ωB97M-V_tunnelling_factor_at_the_highest_saddle": [3.1, 2.0, 1.6, 1.4]}, "run_times": ["search over shapes, conformers and spins, with the learned potential OrbMol-v2, 4 runs (5 to 14 atoms): 9 to 33 s each on 4 vCPUs (AMD EPYC, Intel Xeon).", "ωB97X-D3(BJ) relaxations and vibrations, and single points in four functionals, in PySCF, 3 runs (5 to 13 atoms): 15 to 341 s each on 4 vCPUs (AMD EPYC, Intel Xeon).", "ωB97X-D3(BJ) relaxations and vibrations, and single points in four functionals, in PySCF (14 atoms): 329 s on 8 vCPUs (AMD EPYC).", "search for a reaction's path, with the learned potential OrbMol-v2, 2 runs (19 atoms): 512 to 519 s each on 16 vCPUs (AMD EPYC).", "ωB97X-D3(BJ) saddle search and vibrations, and single points in four functionals, in PySCF (19 atoms): 1,170 s on 8 vCPUs (AMD EPYC).", "ωB97X-D3(BJ) relaxation of a complex, its vibrations, and single points in four functionals, in PySCF (19 atoms): 617 s on 8 vCPUs (AMD EPYC).", "CCSD(T) in a triple-zeta basis, and MP2 in that and a quadruple-zeta one, in PySCF (19 atoms): 3,520 s on 32 vCPUs (AMD EPYC).", "CCSD(T) in a triple-zeta basis, and MP2 in that and a quadruple-zeta one, in PySCF (13 atoms): 567 s on 8 vCPUs (Intel Xeon).", "CCSD(T) in a triple-zeta basis, and MP2 in that and a quadruple-zeta one, in PySCF, 2 runs (5 to 6 atoms): 7 to 28 s each on 4 vCPUs (AMD EPYC).", "CCSD(T) in a triple-zeta basis, and MP2 in that and a quadruple-zeta one, in PySCF (14 atoms): 1,568 s on 16 vCPUs (Intel Xeon)."]}